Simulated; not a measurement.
{"formula": "Au13Zn3", "space_group": "P4mm", "property": "plasma frequency and Fermi velocity", "method": {"name": "r²SCAN", "program": "The DFT code and BoltzTraP2 26.3.1", "known_error": "In our tests on 28 metals, its plasma frequencies missed the measured ones by 13% in the median and were mostly too high, most of all in the magnets Fe and FeSn, at 1.7 and 2.6 times the measured."}, "notes": ["BoltzTraP2 interpolated the bands from 3366 irreducible k-points. The sums over the Fermi surface are at 300 K, without spin–orbit coupling. The plasma frequency is Drude's, unscreened. All electrons are taken to have one mean free path λ, which isn't calculated. Correlations that make electrons heavier are left out."], "values": {"plasma_frequency_eV": 6.38, "rms_fermi_velocity_1e5_m_per_s": 10.3, "resistivity_times_mean_free_path_1e-16_ohm_m2": 13.0, "lowest_plasma_frequency_eV": 5.59, "highest_plasma_frequency_eV": 6.75, "resistivity_times_mean_free_path_along_best_axis_1e-16_ohm_m2": 11.7, "resistivity_times_mean_free_path_along_worst_axis_1e-16_ohm_m2": 16.5}, "structure": {"cell": {"a": 4.037, "c": 16.574}, "sites": [["Au", "1a", 0, 0, 0], ["Au", "1a", 0, 0, 0.2431], ["Au", "1a", 0, 0, 0.4939], ["Au", "1b", 0.5, 0.5, 0.5005], ["Au", "1b", 0.5, 0.5, 0.7498], ["Au", "2c", 0.5, 0, 0.1215], ["Au", "2c", 0.5, 0, 0.3665], ["Au", "2c", 0.5, 0, 0.6279], ["Au", "2c", 0.5, 0, 0.874], ["Zn", "1a", 0, 0, 0.7505], ["Zn", "1b", 0.5, 0.5, 0.2484], ["Zn", "1b", 0.5, 0.5, 0.9927]], "relaxed_in": "r²SCAN", "starting_structure": "a guess, made by putting other elements into another crystal's structure, and relaxing or resizing it with learned potentials"}, "ground_state": {"method": "r²SCAN", "program": "dft", "energy_above_hull_meV_per_atom": 12, "magnetic_order": "none"}, "notes_on_the_results": {"notes": ["The plasma frequency is 6.75 eV in the ab plane and 5.59 along c, with a root mean square of 6.38. On their own k-mesh, these sums have 0.25 states per eV and atom at the Fermi level.", "The resistivity times λ is 11.7 × 10⁻¹⁶ Ω m² in the ab plane and 16.5 along c, with a harmonic mean of 13.0."]}, "run_times": {"this_property": ["r²SCAN single point with band energies, 16 runs (16 atoms, 196 k-points): from 11 s (bands at 40 k-points) to 4.1 min (bands at 673 k-points) on 16 vCPUs, summing to 27 min.", "BoltzTraP2, band interpolation and Boltzmann transport, 5 runs (16 atoms, 10 bands): from 14 s (40 irreducible k-points) to 23 s (1,309 irreducible k-points) on 4 vCPUs (AMD EPYC), summing to 84 s.", "BoltzTraP2, band interpolation and Boltzmann transport (16 atoms, 10 bands, 3,366 irreducible k-points): 71 s on 32 vCPUs (AMD EPYC).", "Together these used 7.8 vCPU-hours."]}}